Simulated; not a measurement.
{"formula": "CsHgAsO4", "space_group": "P-1", "property": "orbital make-up of the electronic states", "method": {"name": "r²SCAN, with Löwdin's projections of the states", "program": "our DFT code", "known_error": "In our tests on 61 crystals, our DFT code and VASP agreed within 0.05 eV on a centre and 1 point on a share nine times in ten, but another choice of orbitals often changes a share by 10 to 60% of itself, and typically moves a centre by 0.1 eV, or by 0.3 for an early metal's d and 0.7 for a metal's p."}, "notes": ["Our DFT code projects the states on free atoms' orbitals, made orthogonal by Löwdin's method, and our own script averages over energy, so counts and shares are approximate.", "A shell's centre is the mean energy of the middle 80% of its filled states, over all its element's atoms, and its marks are the means around their 10% and 90% points. Its count includes its share of the bonds, so a formally empty shell has one too.", "What a shell has below the lowest energy that is counted, as in the 2s bands of N, O and F, is left out, so its count can be short.", "Energies are from the valence-band top, and states are counted down to −12 eV, or −17 for Cs 5p, Hg 5d and As 4s. A shell may have gaps between its marks, so its centre is a mean and needn't be a level. Weight in a distant band can pull a mark far out, and the centre too.", "The shares of the highest filled and the lowest empty state are means over any states that are degenerate with them. Those within 0.3 eV can differ, since a flatter band nearby can outweigh that state.", "The empty d shell of Cs isn't projected on, so the other atoms' shares take in part of that weight.", "These states are calculated without spin–orbit coupling, which would split Cs 5p and Hg 5d.", "The remaining notes are on the crystal's structure and ground state.", "The gap in r²SCAN is typically 20 to 30% too narrow, by our tests."], "caution": "Some of these results are doubtful; see the notes after them.", "structure": {"cell": {"a": 5.826, "b": 6.299, "c": 7.86, "alpha": 85.96, "beta": 73.93, "gamma": 86.19}, "sites": [["Cs", "2i", 0.1992, 0.25, 0.0689], ["Hg", "2i", 0.2664, 0.2052, 0.5474], ["As", "2i", 0.2754, 0.7075, 0.3288], ["O", "2i", 0.0541, 0.7323, 0.5256], ["O", "2i", 0.1539, 0.765, 0.1611], ["O", "2i", 0.4358, 0.4761, 0.3154], ["O", "2i", 0.4717, 0.906, 0.3271]], "relaxed_in": "r²SCAN", "starting_structure": "a guess, made by putting other elements into another crystal's structure, and relaxing or resizing it with learned potentials"}, "values": {"filled_shells": {"Cs 5p": {"electrons_per_atom": 6.0, "centre_eV": -6.54, "lower_mark_eV": -6.9, "upper_mark_eV": -5.7}, "Hg 5d": {"electrons_per_atom": 9.8, "centre_eV": -5.09, "lower_mark_eV": -6.3, "upper_mark_eV": -2.9}, "As 4s": {"electrons_per_atom": 0.5, "centre_eV": -8.2, "lower_mark_eV": -8.6, "upper_mark_eV": -5.8}, "As 4p": {"electrons_per_atom": 1.2, "centre_eV": -4.4, "lower_mark_eV": -6.5, "upper_mark_eV": -2.5}, "O 2p": {"electrons_per_atom": 5.0, "centre_eV": -2.31, "lower_mark_eV": -6.1, "upper_mark_eV": -0.5}}, "shares_within_0.3_eV_of_the_valence_band_top_percent": {"O 2p": 85, "Hg 5d": 11, "the rest": 4}, "shares_within_0.3_eV_of_the_conduction_band_bottom_percent": {"O 2p": 26, "Hg 5d": 6, "As 4s": 4, "As 4p": 1, "the rest": 63}, "shares_of_the_highest_filled_state_percent": {"O 2p": 83, "Hg 5d": 13, "the rest": 4}, "shares_of_the_lowest_empty_state_percent": {"O 2p": 24, "Hg 5d": 6, "As 4s": 3, "As 4p": 1, "the rest": 65}}, "ground_state": {"method": "r²SCAN", "program": "our DFT code", "energy_above_hull_meV_per_atom": 0, "magnetic_order": "none"}, "notes_on_the_results": {"notes": ["The highest energy at which Cs 5p holds most of the states is −6.20 eV, with no empty range between that and the next filled states.", "The rest of the states lies in shells that aren't named, such as most elements' outer s, or in no orbital, as between the atoms. At the conduction-band bottom it is so large that the named shells are a poor description. Most metals' empty p shells aren't projected on, so their neighbours' counts and shares take in part of that weight."]}, "run_times": {"this_property": ["Our DFT code, r²SCAN single point with density of states (14 atoms, 80 k-points, 720-point k-mesh for the density of states): 84 s on 16 vCPUs (Intel Xeon)."]}}